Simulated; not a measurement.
{"series": "Thermal ALD from Ru(PhEt)(chd) and O2 and then H2", "what_changes": "the film or its face", "about": "These values are gathered from the members' own records, and the series may have further members that aren't given here. A pair of members is compared in the methods that have both. The methods disagree on it if two put it in opposite orders, each by more than any stated margin, and it's otherwise too close to tell if one is within that margin. Signs are counted likewise. A percentage is null where the mean size is within the margin. Agreement between methods doesn't show that they're right.", "quantities": [{"quantity": "the lowest temperature at which the film grows, limited or not, in K", "methods_and_checks": ["Our own mean-field simulations of thermal ALD on one face of the film, every 25 °C from 50 to 650 °C, with rate constants from plane-wave DFT: rev-vdW-DF2's structures and vibrations, and each functional's single points. Doses are 10 Pa of the precursor for 2 s and 100 Pa of each co-reactant for 10 s. optB88-vdW is close kin to rev-vdW-DF2, and RPBE has no dispersion, which can give a molecule a false barrier to landing. The model has only the film's own surface and buries free carbon only where a quantity says so, so it can miss the decomposition that ends a real window. It assumes that by-products never return, so that an uphill cycle can run, that a dose of Si or B limits itself, and that just one layer of a compound film can react in a cycle, and mixes freely. It also assumes that H and a co-reactant's own species don't crowd the precursor's, though in DFT's layers they do. Many windows rest on that, so a note gives rev-vdW-DF2's value with shared crowding where it differs. Each cycle has its own list of steps, whose choice can change a carbon-bearing precursor's growth hundreds of times, and decide whether there is any. A full layer can jam, since a step's products need their whole size in it, which can give a false lack of growth. Growth can be very sensitive to those sizes: making one residue 7% smaller cut one cycle's a hundredfold, and giving fragments that differ only in H their own sizes, in place of one, moved some onsets by over 200 K, in several functionals alike. Growth counts as the film's where it's near its composition, the precursor doesn't go on depositing with its residues, and no one foreign solid stays favoured, with over one atom a nm² of its foreign elements on the face, through all the doses (in unlimited growth, the precursor's) of the last cycle, or of most of the last ones where they swing. One usually is after some dose, so a real film may be impure. Growth doesn't count as self-limited where a longer dose of the precursor, or of a co-reactant with Al or Zn, was found to raise the deposit steeply, to several layers. All four functionals put every checked deposition from a halide, a carbonyl or RuO4 too far uphill, by about half of its enthalpy's mean size, so a lack of growth, or etching, may be false even where they agree. This model missed our pass mark against published processes (70% of each outcome right, and temperatures within 50 K, better than guessing their median and 75% in order). So did an earlier version, whose cases guided its changes. It ran at its own doses, on flat faces, and is fitted to no case, but wasn't built blind to any. Growth counted, self-limited or not, at any temperature that the paper tried, unless one foreign solid stayed favoured. The figures are rev-vdW-DF2's. Its new cases are too few for a pass. Of 6 processes that grew the metal, it grew it in 3, but all of those are just old cases with one more dose. In 6 that grew an oxide or a nitride, it grew no metal, but nothing else either. For 7 precursors, its temperatures of decomposition were a mean 219 K from the published ones (42% of the absolute temperature; +162 K with its sign), or 120 K (23%; +40 K) if their carbon can become graphite, against 85 K for guessing their median. Many of the published ones are only upper bounds, and one is disputed. On the old cases, which are no test of the changes, it grew the metal in 19 of the 24 that did (RPBE in 4, and rev-vdW-DF2 in 2 if every adsorbate crowds every other), and wrongly in 3 of the 11 that didn't. It was off by 78 K (16%; +58 K) in 18 lowest reported temperatures of growth, against 47 K for guessing, and by 267 K (50%; +255 K) in 8 of decomposition, or 126 K (24%; +37 K) with graphite, against 86 K. Temperatures outside 50 to 650 °C count as those ends, and without graphite 9 of the 15 precursors didn't decompose below 650 °C. Most of the processes that grew the metal burn the ligands of Ru, Rh or Ir, and none confirms the model's growth from a chloride, or of a silicide or an aluminide. The model also missed our pass mark on published processes for Co, Cu, Ni, Pt, W and four nitrides, with no silicide or aluminide among them. They were listed beforehand, but the model was then changed after runs on closely related cycles, and a few weren't calculated. In rev-vdW-DF2 it grew the metal in 13 of 15 that did (7 if every adsorbate crowds every other, and 4 in RPBE), though two of those were only a Cu precursor's own decomposition. The count stayed at 13 until more of nitrogen's steps were added, which made it 14, but that came after these results had been seen, so the gain is no test. It grew the metal in just 2 of 12 more that had been set aside as poorer tests. It grew a conducting nitride in 2 of 10 that did, and only from 450 °C. Of 28 that gave an oxide, another nitride or nothing, it wrongly grew the conductor in 11 (4 with that crowding), and nothing in 14. With O₂ or O₃ as the only co-reactant, all 12 processes of Co, Cu, Ni and W really gave oxides, but it gave the metal in 7. It was off by a mean 122 K (23% of the absolute temperature; +89 K with its sign) in 11 lowest reported temperatures of growth, most of all on the nitrides, against 79 K for guessing their median. In 11 temperatures of decomposition, many only bounds and none on Cu or Ni, it was off by 264 K (51%; +264 K), or 135 K (26%; +84 K) with graphite, against 66 K. Those figures count as 650 °C the 2 that didn't grow below that, and the 7 that didn't decompose (1 with graphite)."], "members": [{"member": "Ru(0001)", "note": "None up to 923 K in RPBE. With shared crowding, 773 K. The cycles already deposit from 448 K in r²SCAN+rVV10 (solid RuO2), and only the favouring of that solid keeps this from counting. How much of it would form wasn't calculated. The model keeps such atoms on top, for another dose to remove, so a real film may be less pure, or that solid. The precursor's carbon has no sink in the model's main runs, so any that stays shuts the face, and limits the growth by assumption. A lack of deposition by the precursor alone, or a window's upper end, is therefore no sign that it's stable. In the other limit, if its carbon can also become graphite with no barrier, which may be too easy, the precursor alone first goes on depositing at 225 °C in rev-vdW-DF2. Only bare C atoms and chains become graphite, so any other fragments can jam the face, and delay that by over 100 K. RuO2 leaves as fast as its vapour pressure in the model allows at 500 °C in RPBE. That rate is an upper bound, and the pressure can be several powers of ten off, so any etching, onset or end of growth there is unsure. Up to 400 °C the film is etched as RuO4 in only some functionals (350 to 400 °C in RPBE), so that may be their error.", "rev-vdW-DF2": 448.0, "r²SCAN+rVV10": 473.0, "optB88-vdW": 448.0}, {"member": "Ru(10-11)", "note": "None up to 923 K in RPBE. Perhaps lower in optB88-vdW. At 275 °C rev-vdW-DF2 favours solid C after Ru(PhEt)(chd), by 0.64 eV an atom; and RuO2 after O2, by 0.70 eV an atom. The model keeps such atoms on top, for another dose to remove, so a real film may be less pure, or that solid. The precursor's carbon has no sink in the model's main runs, so any that stays shuts the face, and limits the growth by assumption. A lack of deposition by the precursor alone, or a window's upper end, is therefore no sign that it's stable. In the other limit, if its carbon can also become graphite with no barrier, which may be too easy, the precursor alone first goes on depositing at 350 °C in rev-vdW-DF2. Only bare C atoms and chains become graphite, so any other fragments can jam the face, and delay that by over 100 K. RuO3 leaves as fast as its vapour pressure in the model allows at 625 to 650 °C in r²SCAN+rVV10. That rate is an upper bound, and the pressure can be several powers of ten off, so any etching, onset or end of growth there is unsure. Growth counts as self-limited at 75 to 150 and 400 to 475 °C in optB88-vdW, but may not be saturated, since at up to 100 K less the deposit rises steeply with a longer dose. Near or below the simulated amounts of O*, DFT's layers rebuild the face or react, so their saturation is unsure, and a real face may go on reacting.", "r²SCAN+rVV10": 423.0}, {"member": "Ru(10-15)", "note": "Perhaps lower in r²SCAN+rVV10 and optB88-vdW. With shared crowding, none. At 175 °C rev-vdW-DF2 favours solid C after Ru(PhEt)(chd), by 0.80 eV an atom; and RuO2 after O2, by 0.78 eV an atom. The model keeps such atoms on top, for another dose to remove, so a real film may be less pure, or that solid. In the model all sites are alike, and each fragment and top has the best place that was found, so on this face every site can act as the step's edge, and the terraces have no paths of their own. As the precursor lands, a ligand already lets go of much of its hold on the metal, so its binding includes that, and its first barriers aren't those of the whole molecule. Whether a search finds such a form is partly chance, and can make similar precursors' binding differ by over 2 eV. The precursor's carbon has no sink in the model's main runs, so any that stays shuts the face, and limits the growth by assumption. A lack of deposition by the precursor alone, or a window's upper end, is therefore no sign that it's stable. In the other limit, if its carbon can also become graphite with no barrier, which may be too easy, the precursor alone first goes on depositing at 275 °C in rev-vdW-DF2. Only bare C atoms and chains become graphite, so any other fragments can jam the face, and delay that by over 100 K. RuO2 or RuO3 leaves as fast as its vapour pressure in the model allows at 550 to 650 °C in rev-vdW-DF2; 600 to 650 °C in r²SCAN+rVV10; 525 to 650 °C in optB88-vdW; 400 to 575 °C in RPBE. That rate is an upper bound, and the pressure can be several powers of ten off, so any etching, onset or end of growth there is unsure. Growth counts as self-limited at 425 to 500 °C in rev-vdW-DF2; 500 to 525 °C in r²SCAN+rVV10; 125 to 200 °C in RPBE, though it's unlimited at a lower temperature. Only thresholds tell the two apart, so it may still rise in step with the dose. At 200 to 275 °C in rev-vdW-DF2; 225 °C in r²SCAN+rVV10 the cycles don't settle, but swing, and their mean is given. Such swings need the model's uniform layer, and may not be real. Up to 400 °C the film is etched as RuO4 in only some functionals (275 to 400 °C in RPBE), so that may be their error.", "rev-vdW-DF2": 423.0, "RPBE": 348.0}]}, {"quantity": "the lowest temperature at which the precursor by itself goes on depositing its metal, or a carbide, nitride, oxide or phosphide of it, in K", "methods_and_checks": ["Our own mean-field simulations of thermal ALD on one face of the film, every 25 °C from 50 to 650 °C, with rate constants from plane-wave DFT: rev-vdW-DF2's structures and vibrations, and each functional's single points. Doses are 10 Pa of the precursor for 2 s and 100 Pa of each co-reactant for 10 s. optB88-vdW is close kin to rev-vdW-DF2, and RPBE has no dispersion, which can give a molecule a false barrier to landing. The model has only the film's own surface and buries free carbon only where a quantity says so, so it can miss the decomposition that ends a real window. It assumes that by-products never return, so that an uphill cycle can run, that a dose of Si or B limits itself, and that just one layer of a compound film can react in a cycle, and mixes freely. It also assumes that H and a co-reactant's own species don't crowd the precursor's, though in DFT's layers they do. Many windows rest on that, so a note gives rev-vdW-DF2's value with shared crowding where it differs. Each cycle has its own list of steps, whose choice can change a carbon-bearing precursor's growth hundreds of times, and decide whether there is any. A full layer can jam, since a step's products need their whole size in it, which can give a false lack of growth. Growth can be very sensitive to those sizes: making one residue 7% smaller cut one cycle's a hundredfold, and giving fragments that differ only in H their own sizes, in place of one, moved some onsets by over 200 K, in several functionals alike. Growth counts as the film's where it's near its composition, the precursor doesn't go on depositing with its residues, and no one foreign solid stays favoured, with over one atom a nm² of its foreign elements on the face, through all the doses (in unlimited growth, the precursor's) of the last cycle, or of most of the last ones where they swing. One usually is after some dose, so a real film may be impure. Growth doesn't count as self-limited where a longer dose of the precursor, or of a co-reactant with Al or Zn, was found to raise the deposit steeply, to several layers. All four functionals put every checked deposition from a halide, a carbonyl or RuO4 too far uphill, by about half of its enthalpy's mean size, so a lack of growth, or etching, may be false even where they agree. This model missed our pass mark against published processes (70% of each outcome right, and temperatures within 50 K, better than guessing their median and 75% in order). So did an earlier version, whose cases guided its changes. It ran at its own doses, on flat faces, and is fitted to no case, but wasn't built blind to any. Growth counted, self-limited or not, at any temperature that the paper tried, unless one foreign solid stayed favoured. The figures are rev-vdW-DF2's. Its new cases are too few for a pass. Of 6 processes that grew the metal, it grew it in 3, but all of those are just old cases with one more dose. In 6 that grew an oxide or a nitride, it grew no metal, but nothing else either. For 7 precursors, its temperatures of decomposition were a mean 219 K from the published ones (42% of the absolute temperature; +162 K with its sign), or 120 K (23%; +40 K) if their carbon can become graphite, against 85 K for guessing their median. Many of the published ones are only upper bounds, and one is disputed. On the old cases, which are no test of the changes, it grew the metal in 19 of the 24 that did (RPBE in 4, and rev-vdW-DF2 in 2 if every adsorbate crowds every other), and wrongly in 3 of the 11 that didn't. It was off by 78 K (16%; +58 K) in 18 lowest reported temperatures of growth, against 47 K for guessing, and by 267 K (50%; +255 K) in 8 of decomposition, or 126 K (24%; +37 K) with graphite, against 86 K. Temperatures outside 50 to 650 °C count as those ends, and without graphite 9 of the 15 precursors didn't decompose below 650 °C. Most of the processes that grew the metal burn the ligands of Ru, Rh or Ir, and none confirms the model's growth from a chloride, or of a silicide or an aluminide. The model also missed our pass mark on published processes for Co, Cu, Ni, Pt, W and four nitrides, with no silicide or aluminide among them. They were listed beforehand, but the model was then changed after runs on closely related cycles, and a few weren't calculated. In rev-vdW-DF2 it grew the metal in 13 of 15 that did (7 if every adsorbate crowds every other, and 4 in RPBE), though two of those were only a Cu precursor's own decomposition. The count stayed at 13 until more of nitrogen's steps were added, which made it 14, but that came after these results had been seen, so the gain is no test. It grew the metal in just 2 of 12 more that had been set aside as poorer tests. It grew a conducting nitride in 2 of 10 that did, and only from 450 °C. Of 28 that gave an oxide, another nitride or nothing, it wrongly grew the conductor in 11 (4 with that crowding), and nothing in 14. With O₂ or O₃ as the only co-reactant, all 12 processes of Co, Cu, Ni and W really gave oxides, but it gave the metal in 7. It was off by a mean 122 K (23% of the absolute temperature; +89 K with its sign) in 11 lowest reported temperatures of growth, most of all on the nitrides, against 79 K for guessing their median. In 11 temperatures of decomposition, many only bounds and none on Cu or Ni, it was off by 264 K (51%; +264 K), or 135 K (26%; +84 K) with graphite, against 66 K. Those figures count as 650 °C the 2 that didn't grow below that, and the 7 that didn't decompose (1 with graphite)."], "members": [{"member": "Ru(0001)", "note": "No temperature can be given in rev-vdW-DF2, r²SCAN+rVV10 and RPBE. The precursor's carbon has no sink in the model's main runs, so any that stays shuts the face, and limits the growth by assumption. A lack of deposition by the precursor alone, or a window's upper end, is therefore no sign that it's stable. In the other limit, if its carbon can also become graphite with no barrier, which may be too easy, the precursor alone first goes on depositing at 225 °C in rev-vdW-DF2. Only bare C atoms and chains become graphite, so any other fragments can jam the face, and delay that by over 100 K.", "optB88-vdW": 773.0}, {"member": "Ru(10-11)", "note": "No temperature can be given in rev-vdW-DF2, r²SCAN+rVV10, optB88-vdW and RPBE. The precursor's carbon has no sink in the model's main runs, so any that stays shuts the face, and limits the growth by assumption. A lack of deposition by the precursor alone, or a window's upper end, is therefore no sign that it's stable. In the other limit, if its carbon can also become graphite with no barrier, which may be too easy, the precursor alone first goes on depositing at 350 °C in rev-vdW-DF2. Only bare C atoms and chains become graphite, so any other fragments can jam the face, and delay that by over 100 K."}, {"member": "Ru(10-15)", "note": "No temperature can be given in rev-vdW-DF2. In the model all sites are alike, and each fragment and top has the best place that was found, so on this face every site can act as the step's edge, and the terraces have no paths of their own. As the precursor lands, a ligand already lets go of much of its hold on the metal, so its binding includes that, and its first barriers aren't those of the whole molecule. Whether a search finds such a form is partly chance, and can make similar precursors' binding differ by over 2 eV. The precursor's carbon has no sink in the model's main runs, so any that stays shuts the face, and limits the growth by assumption. A lack of deposition by the precursor alone, or a window's upper end, is therefore no sign that it's stable. In the other limit, if its carbon can also become graphite with no barrier, which may be too easy, the precursor alone first goes on depositing at 275 °C in rev-vdW-DF2. Only bare C atoms and chains become graphite, so any other fragments can jam the face, and delay that by over 100 K.", "optB88-vdW": 423.0, "RPBE": 473.0}]}, {"quantity": "the lowest temperature at which one dose of the precursor by itself leaves a C atom a nm² in broken ligands, in K", "methods_and_checks": ["Our own mean-field simulations of thermal ALD on one face of the film, every 25 °C from 50 to 650 °C, with rate constants from plane-wave DFT: rev-vdW-DF2's structures and vibrations, and each functional's single points. Doses are 10 Pa of the precursor for 2 s and 100 Pa of each co-reactant for 10 s. optB88-vdW is close kin to rev-vdW-DF2, and RPBE has no dispersion, which can give a molecule a false barrier to landing. The model has only the film's own surface and buries free carbon only where a quantity says so, so it can miss the decomposition that ends a real window. It assumes that by-products never return, so that an uphill cycle can run, that a dose of Si or B limits itself, and that just one layer of a compound film can react in a cycle, and mixes freely. It also assumes that H and a co-reactant's own species don't crowd the precursor's, though in DFT's layers they do. Many windows rest on that, so a note gives rev-vdW-DF2's value with shared crowding where it differs. Each cycle has its own list of steps, whose choice can change a carbon-bearing precursor's growth hundreds of times, and decide whether there is any. A full layer can jam, since a step's products need their whole size in it, which can give a false lack of growth. Growth can be very sensitive to those sizes: making one residue 7% smaller cut one cycle's a hundredfold, and giving fragments that differ only in H their own sizes, in place of one, moved some onsets by over 200 K, in several functionals alike. Growth counts as the film's where it's near its composition, the precursor doesn't go on depositing with its residues, and no one foreign solid stays favoured, with over one atom a nm² of its foreign elements on the face, through all the doses (in unlimited growth, the precursor's) of the last cycle, or of most of the last ones where they swing. One usually is after some dose, so a real film may be impure. Growth doesn't count as self-limited where a longer dose of the precursor, or of a co-reactant with Al or Zn, was found to raise the deposit steeply, to several layers. All four functionals put every checked deposition from a halide, a carbonyl or RuO4 too far uphill, by about half of its enthalpy's mean size, so a lack of growth, or etching, may be false even where they agree. This model missed our pass mark against published processes (70% of each outcome right, and temperatures within 50 K, better than guessing their median and 75% in order). So did an earlier version, whose cases guided its changes. It ran at its own doses, on flat faces, and is fitted to no case, but wasn't built blind to any. Growth counted, self-limited or not, at any temperature that the paper tried, unless one foreign solid stayed favoured. The figures are rev-vdW-DF2's. Its new cases are too few for a pass. Of 6 processes that grew the metal, it grew it in 3, but all of those are just old cases with one more dose. In 6 that grew an oxide or a nitride, it grew no metal, but nothing else either. For 7 precursors, its temperatures of decomposition were a mean 219 K from the published ones (42% of the absolute temperature; +162 K with its sign), or 120 K (23%; +40 K) if their carbon can become graphite, against 85 K for guessing their median. Many of the published ones are only upper bounds, and one is disputed. On the old cases, which are no test of the changes, it grew the metal in 19 of the 24 that did (RPBE in 4, and rev-vdW-DF2 in 2 if every adsorbate crowds every other), and wrongly in 3 of the 11 that didn't. It was off by 78 K (16%; +58 K) in 18 lowest reported temperatures of growth, against 47 K for guessing, and by 267 K (50%; +255 K) in 8 of decomposition, or 126 K (24%; +37 K) with graphite, against 86 K. Temperatures outside 50 to 650 °C count as those ends, and without graphite 9 of the 15 precursors didn't decompose below 650 °C. Most of the processes that grew the metal burn the ligands of Ru, Rh or Ir, and none confirms the model's growth from a chloride, or of a silicide or an aluminide. The model also missed our pass mark on published processes for Co, Cu, Ni, Pt, W and four nitrides, with no silicide or aluminide among them. They were listed beforehand, but the model was then changed after runs on closely related cycles, and a few weren't calculated. In rev-vdW-DF2 it grew the metal in 13 of 15 that did (7 if every adsorbate crowds every other, and 4 in RPBE), though two of those were only a Cu precursor's own decomposition. The count stayed at 13 until more of nitrogen's steps were added, which made it 14, but that came after these results had been seen, so the gain is no test. It grew the metal in just 2 of 12 more that had been set aside as poorer tests. It grew a conducting nitride in 2 of 10 that did, and only from 450 °C. Of 28 that gave an oxide, another nitride or nothing, it wrongly grew the conductor in 11 (4 with that crowding), and nothing in 14. With O₂ or O₃ as the only co-reactant, all 12 processes of Co, Cu, Ni and W really gave oxides, but it gave the metal in 7. It was off by a mean 122 K (23% of the absolute temperature; +89 K with its sign) in 11 lowest reported temperatures of growth, most of all on the nitrides, against 79 K for guessing their median. In 11 temperatures of decomposition, many only bounds and none on Cu or Ni, it was off by 264 K (51%; +264 K), or 135 K (26%; +84 K) with graphite, against 66 K. Those figures count as 650 °C the 2 that didn't grow below that, and the 7 that didn't decompose (1 with graphite)."], "members": [{"member": "Ru(0001)", "note": "None up to 923 K in RPBE. Perhaps lower in rev-vdW-DF2, r²SCAN+rVV10 and optB88-vdW. The precursor's carbon has no sink in the model's main runs, so any that stays shuts the face, and limits the growth by assumption. A lack of deposition by the precursor alone, or a window's upper end, is therefore no sign that it's stable. In the other limit, if its carbon can also become graphite with no barrier, which may be too easy, the precursor alone first goes on depositing at 225 °C in rev-vdW-DF2. Only bare C atoms and chains become graphite, so any other fragments can jam the face, and delay that by over 100 K."}, {"member": "Ru(10-11)", "note": "None up to 923 K in RPBE. Perhaps lower in rev-vdW-DF2, r²SCAN+rVV10 and optB88-vdW. The precursor's carbon has no sink in the model's main runs, so any that stays shuts the face, and limits the growth by assumption. A lack of deposition by the precursor alone, or a window's upper end, is therefore no sign that it's stable. In the other limit, if its carbon can also become graphite with no barrier, which may be too easy, the precursor alone first goes on depositing at 350 °C in rev-vdW-DF2. Only bare C atoms and chains become graphite, so any other fragments can jam the face, and delay that by over 100 K."}, {"member": "Ru(10-15)", "note": "Perhaps lower in rev-vdW-DF2, r²SCAN+rVV10, optB88-vdW and RPBE. In the model all sites are alike, and each fragment and top has the best place that was found, so on this face every site can act as the step's edge, and the terraces have no paths of their own. As the precursor lands, a ligand already lets go of much of its hold on the metal, so its binding includes that, and its first barriers aren't those of the whole molecule. Whether a search finds such a form is partly chance, and can make similar precursors' binding differ by over 2 eV. The precursor's carbon has no sink in the model's main runs, so any that stays shuts the face, and limits the growth by assumption. A lack of deposition by the precursor alone, or a window's upper end, is therefore no sign that it's stable. In the other limit, if its carbon can also become graphite with no barrier, which may be too easy, the precursor alone first goes on depositing at 275 °C in rev-vdW-DF2. Only bare C atoms and chains become graphite, so any other fragments can jam the face, and delay that by over 100 K."}]}, {"quantity": "the lowest temperature at which the precursor by itself goes on depositing if its carbon can also become graphite with no barrier, in K", "methods_and_checks": ["Our own mean-field simulations of thermal ALD on one face of the film, every 25 °C from 50 to 650 °C, with rate constants from plane-wave DFT: rev-vdW-DF2's structures and vibrations, and each functional's single points. Doses are 10 Pa of the precursor for 2 s and 100 Pa of each co-reactant for 10 s. optB88-vdW is close kin to rev-vdW-DF2, and RPBE has no dispersion, which can give a molecule a false barrier to landing. The model has only the film's own surface and buries free carbon only where a quantity says so, so it can miss the decomposition that ends a real window. It assumes that by-products never return, so that an uphill cycle can run, that a dose of Si or B limits itself, and that just one layer of a compound film can react in a cycle, and mixes freely. It also assumes that H and a co-reactant's own species don't crowd the precursor's, though in DFT's layers they do. Many windows rest on that, so a note gives rev-vdW-DF2's value with shared crowding where it differs. Each cycle has its own list of steps, whose choice can change a carbon-bearing precursor's growth hundreds of times, and decide whether there is any. A full layer can jam, since a step's products need their whole size in it, which can give a false lack of growth. Growth can be very sensitive to those sizes: making one residue 7% smaller cut one cycle's a hundredfold, and giving fragments that differ only in H their own sizes, in place of one, moved some onsets by over 200 K, in several functionals alike. Growth counts as the film's where it's near its composition, the precursor doesn't go on depositing with its residues, and no one foreign solid stays favoured, with over one atom a nm² of its foreign elements on the face, through all the doses (in unlimited growth, the precursor's) of the last cycle, or of most of the last ones where they swing. One usually is after some dose, so a real film may be impure. Growth doesn't count as self-limited where a longer dose of the precursor, or of a co-reactant with Al or Zn, was found to raise the deposit steeply, to several layers. All four functionals put every checked deposition from a halide, a carbonyl or RuO4 too far uphill, by about half of its enthalpy's mean size, so a lack of growth, or etching, may be false even where they agree. This model missed our pass mark against published processes (70% of each outcome right, and temperatures within 50 K, better than guessing their median and 75% in order). So did an earlier version, whose cases guided its changes. It ran at its own doses, on flat faces, and is fitted to no case, but wasn't built blind to any. Growth counted, self-limited or not, at any temperature that the paper tried, unless one foreign solid stayed favoured. The figures are rev-vdW-DF2's. Its new cases are too few for a pass. Of 6 processes that grew the metal, it grew it in 3, but all of those are just old cases with one more dose. In 6 that grew an oxide or a nitride, it grew no metal, but nothing else either. For 7 precursors, its temperatures of decomposition were a mean 219 K from the published ones (42% of the absolute temperature; +162 K with its sign), or 120 K (23%; +40 K) if their carbon can become graphite, against 85 K for guessing their median. Many of the published ones are only upper bounds, and one is disputed. On the old cases, which are no test of the changes, it grew the metal in 19 of the 24 that did (RPBE in 4, and rev-vdW-DF2 in 2 if every adsorbate crowds every other), and wrongly in 3 of the 11 that didn't. It was off by 78 K (16%; +58 K) in 18 lowest reported temperatures of growth, against 47 K for guessing, and by 267 K (50%; +255 K) in 8 of decomposition, or 126 K (24%; +37 K) with graphite, against 86 K. Temperatures outside 50 to 650 °C count as those ends, and without graphite 9 of the 15 precursors didn't decompose below 650 °C. Most of the processes that grew the metal burn the ligands of Ru, Rh or Ir, and none confirms the model's growth from a chloride, or of a silicide or an aluminide. The model also missed our pass mark on published processes for Co, Cu, Ni, Pt, W and four nitrides, with no silicide or aluminide among them. They were listed beforehand, but the model was then changed after runs on closely related cycles, and a few weren't calculated. In rev-vdW-DF2 it grew the metal in 13 of 15 that did (7 if every adsorbate crowds every other, and 4 in RPBE), though two of those were only a Cu precursor's own decomposition. The count stayed at 13 until more of nitrogen's steps were added, which made it 14, but that came after these results had been seen, so the gain is no test. It grew the metal in just 2 of 12 more that had been set aside as poorer tests. It grew a conducting nitride in 2 of 10 that did, and only from 450 °C. Of 28 that gave an oxide, another nitride or nothing, it wrongly grew the conductor in 11 (4 with that crowding), and nothing in 14. With O₂ or O₃ as the only co-reactant, all 12 processes of Co, Cu, Ni and W really gave oxides, but it gave the metal in 7. It was off by a mean 122 K (23% of the absolute temperature; +89 K with its sign) in 11 lowest reported temperatures of growth, most of all on the nitrides, against 79 K for guessing their median. In 11 temperatures of decomposition, many only bounds and none on Cu or Ni, it was off by 264 K (51%; +264 K), or 135 K (26%; +84 K) with graphite, against 66 K. Those figures count as 650 °C the 2 that didn't grow below that, and the 7 that didn't decompose (1 with graphite)."], "members": [{"member": "Ru(0001)", "note": "No temperature can be given in RPBE. With shared crowding, 523 K. The precursor's carbon has no sink in the model's main runs, so any that stays shuts the face, and limits the growth by assumption. A lack of deposition by the precursor alone, or a window's upper end, is therefore no sign that it's stable. In the other limit, if its carbon can also become graphite with no barrier, which may be too easy, the precursor alone first goes on depositing at 225 °C in rev-vdW-DF2. Only bare C atoms and chains become graphite, so any other fragments can jam the face, and delay that by over 100 K.", "rev-vdW-DF2": 498.0, "r²SCAN+rVV10": 548.0, "optB88-vdW": 498.0}, {"member": "Ru(10-11)", "note": "No temperature can be given in RPBE. The precursor's carbon has no sink in the model's main runs, so any that stays shuts the face, and limits the growth by assumption. A lack of deposition by the precursor alone, or a window's upper end, is therefore no sign that it's stable. In the other limit, if its carbon can also become graphite with no barrier, which may be too easy, the precursor alone first goes on depositing at 350 °C in rev-vdW-DF2. Only bare C atoms and chains become graphite, so any other fragments can jam the face, and delay that by over 100 K.", "rev-vdW-DF2": 623.0, "r²SCAN+rVV10": 673.0}, {"member": "Ru(10-15)", "note": "In the model all sites are alike, and each fragment and top has the best place that was found, so on this face every site can act as the step's edge, and the terraces have no paths of their own. As the precursor lands, a ligand already lets go of much of its hold on the metal, so its binding includes that, and its first barriers aren't those of the whole molecule. Whether a search finds such a form is partly chance, and can make similar precursors' binding differ by over 2 eV. The precursor's carbon has no sink in the model's main runs, so any that stays shuts the face, and limits the growth by assumption. A lack of deposition by the precursor alone, or a window's upper end, is therefore no sign that it's stable. In the other limit, if its carbon can also become graphite with no barrier, which may be too easy, the precursor alone first goes on depositing at 275 °C in rev-vdW-DF2. Only bare C atoms and chains become graphite, so any other fragments can jam the face, and delay that by over 100 K.", "rev-vdW-DF2": 548.0, "optB88-vdW": 423.0, "RPBE": 473.0}]}, {"quantity": "the width of the film's window of self-limited growth up to 400 °C, in K (25 for each temperature in it)", "methods_and_checks": ["Our own mean-field simulations of thermal ALD on one face of the film, every 25 °C from 50 to 650 °C, with rate constants from plane-wave DFT: rev-vdW-DF2's structures and vibrations, and each functional's single points. Doses are 10 Pa of the precursor for 2 s and 100 Pa of each co-reactant for 10 s. optB88-vdW is close kin to rev-vdW-DF2, and RPBE has no dispersion, which can give a molecule a false barrier to landing. The model has only the film's own surface and buries free carbon only where a quantity says so, so it can miss the decomposition that ends a real window. It assumes that by-products never return, so that an uphill cycle can run, that a dose of Si or B limits itself, and that just one layer of a compound film can react in a cycle, and mixes freely. It also assumes that H and a co-reactant's own species don't crowd the precursor's, though in DFT's layers they do. Many windows rest on that, so a note gives rev-vdW-DF2's value with shared crowding where it differs. Each cycle has its own list of steps, whose choice can change a carbon-bearing precursor's growth hundreds of times, and decide whether there is any. A full layer can jam, since a step's products need their whole size in it, which can give a false lack of growth. Growth can be very sensitive to those sizes: making one residue 7% smaller cut one cycle's a hundredfold, and giving fragments that differ only in H their own sizes, in place of one, moved some onsets by over 200 K, in several functionals alike. Growth counts as the film's where it's near its composition, the precursor doesn't go on depositing with its residues, and no one foreign solid stays favoured, with over one atom a nm² of its foreign elements on the face, through all the doses (in unlimited growth, the precursor's) of the last cycle, or of most of the last ones where they swing. One usually is after some dose, so a real film may be impure. Growth doesn't count as self-limited where a longer dose of the precursor, or of a co-reactant with Al or Zn, was found to raise the deposit steeply, to several layers. All four functionals put every checked deposition from a halide, a carbonyl or RuO4 too far uphill, by about half of its enthalpy's mean size, so a lack of growth, or etching, may be false even where they agree. This model missed our pass mark against published processes (70% of each outcome right, and temperatures within 50 K, better than guessing their median and 75% in order). So did an earlier version, whose cases guided its changes. It ran at its own doses, on flat faces, and is fitted to no case, but wasn't built blind to any. Growth counted, self-limited or not, at any temperature that the paper tried, unless one foreign solid stayed favoured. The figures are rev-vdW-DF2's. Its new cases are too few for a pass. Of 6 processes that grew the metal, it grew it in 3, but all of those are just old cases with one more dose. In 6 that grew an oxide or a nitride, it grew no metal, but nothing else either. For 7 precursors, its temperatures of decomposition were a mean 219 K from the published ones (42% of the absolute temperature; +162 K with its sign), or 120 K (23%; +40 K) if their carbon can become graphite, against 85 K for guessing their median. Many of the published ones are only upper bounds, and one is disputed. On the old cases, which are no test of the changes, it grew the metal in 19 of the 24 that did (RPBE in 4, and rev-vdW-DF2 in 2 if every adsorbate crowds every other), and wrongly in 3 of the 11 that didn't. It was off by 78 K (16%; +58 K) in 18 lowest reported temperatures of growth, against 47 K for guessing, and by 267 K (50%; +255 K) in 8 of decomposition, or 126 K (24%; +37 K) with graphite, against 86 K. Temperatures outside 50 to 650 °C count as those ends, and without graphite 9 of the 15 precursors didn't decompose below 650 °C. Most of the processes that grew the metal burn the ligands of Ru, Rh or Ir, and none confirms the model's growth from a chloride, or of a silicide or an aluminide. The model also missed our pass mark on published processes for Co, Cu, Ni, Pt, W and four nitrides, with no silicide or aluminide among them. They were listed beforehand, but the model was then changed after runs on closely related cycles, and a few weren't calculated. In rev-vdW-DF2 it grew the metal in 13 of 15 that did (7 if every adsorbate crowds every other, and 4 in RPBE), though two of those were only a Cu precursor's own decomposition. The count stayed at 13 until more of nitrogen's steps were added, which made it 14, but that came after these results had been seen, so the gain is no test. It grew the metal in just 2 of 12 more that had been set aside as poorer tests. It grew a conducting nitride in 2 of 10 that did, and only from 450 °C. Of 28 that gave an oxide, another nitride or nothing, it wrongly grew the conductor in 11 (4 with that crowding), and nothing in 14. With O₂ or O₃ as the only co-reactant, all 12 processes of Co, Cu, Ni and W really gave oxides, but it gave the metal in 7. It was off by a mean 122 K (23% of the absolute temperature; +89 K with its sign) in 11 lowest reported temperatures of growth, most of all on the nitrides, against 79 K for guessing their median. In 11 temperatures of decomposition, many only bounds and none on Cu or Ni, it was off by 264 K (51%; +264 K), or 135 K (26%; +84 K) with graphite, against 66 K. Those figures count as 650 °C the 2 that didn't grow below that, and the 7 that didn't decompose (1 with graphite)."], "members": [{"member": "Ru(0001)", "note": "With shared crowding, 0 K. The precursor's own deposition leaves 50 K of rev-vdW-DF2's window if its carbon can also become graphite with no barrier. The model keeps such atoms on top, for another dose to remove, so a real film may be less pure, or that solid. The precursor's carbon has no sink in the model's main runs, so any that stays shuts the face, and limits the growth by assumption. A lack of deposition by the precursor alone, or a window's upper end, is therefore no sign that it's stable. In the other limit, if its carbon can also become graphite with no barrier, which may be too easy, the precursor alone first goes on depositing at 225 °C in rev-vdW-DF2. Only bare C atoms and chains become graphite, so any other fragments can jam the face, and delay that by over 100 K. RuO2 leaves as fast as its vapour pressure in the model allows at 500 °C in RPBE. That rate is an upper bound, and the pressure can be several powers of ten off, so any etching, onset or end of growth there is unsure. Up to 400 °C the film is etched as RuO4 in only some functionals (350 to 400 °C in RPBE), so that may be their error.", "r²SCAN+rVV10": 225.0, "optB88-vdW": 250.0, "RPBE": 0.0}, {"member": "Ru(10-11)", "note": "With shared crowding, 0 K. At 275 °C rev-vdW-DF2 favours solid C after Ru(PhEt)(chd), by 0.64 eV an atom; and RuO2 after O2, by 0.70 eV an atom. The model keeps such atoms on top, for another dose to remove, so a real film may be less pure, or that solid. The precursor's carbon has no sink in the model's main runs, so any that stays shuts the face, and limits the growth by assumption. A lack of deposition by the precursor alone, or a window's upper end, is therefore no sign that it's stable. In the other limit, if its carbon can also become graphite with no barrier, which may be too easy, the precursor alone first goes on depositing at 350 °C in rev-vdW-DF2. Only bare C atoms and chains become graphite, so any other fragments can jam the face, and delay that by over 100 K. RuO3 leaves as fast as its vapour pressure in the model allows at 625 to 650 °C in r²SCAN+rVV10. That rate is an upper bound, and the pressure can be several powers of ten off, so any etching, onset or end of growth there is unsure. Growth counts as self-limited at 75 to 150 and 400 to 475 °C in optB88-vdW, but may not be saturated, since at up to 100 K less the deposit rises steeply with a longer dose. Near or below the simulated amounts of O*, DFT's layers rebuild the face or react, so their saturation is unsure, and a real face may go on reacting.", "r²SCAN+rVV10": 275.0, "RPBE": 0.0}, {"member": "Ru(10-15)", "note": "With shared crowding, 0 K. At 175 °C rev-vdW-DF2 favours solid C after Ru(PhEt)(chd), by 0.80 eV an atom; and RuO2 after O2, by 0.78 eV an atom. The model keeps such atoms on top, for another dose to remove, so a real film may be less pure, or that solid. In the model all sites are alike, and each fragment and top has the best place that was found, so on this face every site can act as the step's edge, and the terraces have no paths of their own. As the precursor lands, a ligand already lets go of much of its hold on the metal, so its binding includes that, and its first barriers aren't those of the whole molecule. Whether a search finds such a form is partly chance, and can make similar precursors' binding differ by over 2 eV. The precursor's carbon has no sink in the model's main runs, so any that stays shuts the face, and limits the growth by assumption. A lack of deposition by the precursor alone, or a window's upper end, is therefore no sign that it's stable. In the other limit, if its carbon can also become graphite with no barrier, which may be too easy, the precursor alone first goes on depositing at 275 °C in rev-vdW-DF2. Only bare C atoms and chains become graphite, so any other fragments can jam the face, and delay that by over 100 K. RuO2 or RuO3 leaves as fast as its vapour pressure in the model allows at 550 to 650 °C in rev-vdW-DF2; 600 to 650 °C in r²SCAN+rVV10; 525 to 650 °C in optB88-vdW; 400 to 575 °C in RPBE. That rate is an upper bound, and the pressure can be several powers of ten off, so any etching, onset or end of growth there is unsure. Growth counts as self-limited at 425 to 500 °C in rev-vdW-DF2; 500 to 525 °C in r²SCAN+rVV10; 125 to 200 °C in RPBE, though it's unlimited at a lower temperature. Only thresholds tell the two apart, so it may still rise in step with the dose. At 200 to 275 °C in rev-vdW-DF2; 225 °C in r²SCAN+rVV10 the cycles don't settle, but swing, and their mean is given. Such swings need the model's uniform layer, and may not be real. Up to 400 °C the film is etched as RuO4 in only some functionals (275 to 400 °C in RPBE), so that may be their error.", "r²SCAN+rVV10": 75.0, "optB88-vdW": 25.0, "RPBE": 125.0}]}]}